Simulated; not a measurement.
{"property": "local vibrational modes of a defect", "host": "wurtzite ZnO", "formula": "ZnO", "defect": "an interstitial N", "symbol": "N_i", "charge": "+1", "space_group_of_the_host": "P6_3mc", "series": ["Local modes of an interstitial atom in wurtzite ZnO", "Local modes of N_i in wurtzite ZnO, by charge", "Local modes of N_i(+1) across hosts"], "method": "Every value is calculated by DFT, and not measured, in the plane-wave PAW program VASP 6.6.1, and is in the meta-GGA r²SCAN unless it's under another method's name. The cell has 72 sites, on the lattice of r²SCAN in our DFT code, with one mean-value k-point, a cutoff of 500 eV and the PAW files N_GW_new, O_GW_new and Zn_GW. Its charge has a uniform background, and its forces no correction for that. Each run began with a rough one in PBEsol, from neutral atoms, whose mismatch in charge can set off a BRMIX warning there. The form and spin that it starts from were the lowest at this charge in HSE06, in a search of many sites, shapes and spins in our DFT code, in which this charge is stable for some Fermi levels. That leaves out states whose carrier spreads into the host's bands. Such a search misses a lower form in about 4% of cases. r²SCAN relaxed that start, and moved the light atom (N#1) by ±0.02 Å along three axes. The other force constants began as the perfect supercell's in r²SCAN, with guessed springs for new bonds. Those that a local mode needs were then calculated, by further moves along it, until at least 95% of it lay along calculated moves. That analysis is by our own code. To compare methods, the screened hybrid HSE06 and the GGAs PBEsol and RPBE were each set to relax the defect in that cell, and to move it there along the highest of those modes, up to three (only the highest of a degenerate set), allowing for a small change in their shape. All keep that one lattice. Each method's own would change its values. There is no dispersion term, spin–orbit coupling, temperature or zero-point expansion of the lattice.", "lab_check": "For modes of heavier atoms, r²SCAN passed a check against 45 measured lines in semiconductors, with none in an oxide. It found no mode for one. Its harmonic values of the rest were 2.0% off on average and 9% at worst, and its changes between defects in one host were 8% off, with the right sign in 269 of the 270 that were over 3%. HSE06 was about 2% off, and PBEsol and RPBE 3 to 4% too low. Over both H and heavier atoms, 45 isotope shifts were 4.6% off. Most of the measured lines were read in abstracts, reviews and tables, and no mode in a gap of the host's bands was among them.", "known_error": "In 95 defects in oxides, nitrides and other crystals with wide gaps, a cell of about twice this size changed local modes by 0.5% on average and 2.6% at most, but for one that relaxed otherwise. A 2×2×2 k-mesh changed those of about 120 defects by 0.2% on average and 3% at most. Harder PAW files at 950 eV changed 115 defects' modes by 0.5% on average and 7% at most. Moving every atom changed three defects' by at most 0.2%. A mode near a band's edge can count as local in one cell and not in another, and one can be missed if it's weakly localised, above all in a gap, or if it lies mostly on a displaced neighbour. Under 1,000 cm⁻¹ HSE06's values, which come from its forces, are now and then rough. ", "definitions": "A local mode here lies outside the perfect crystal's phonon bands (over 1% above their top, or in a gap and 2.5% clear of them), and has at least 30% of its kinetic energy on the light atoms and their neighbours. The defect's other atoms may have modes of their own, which are given apart, and only where they were calculated and lie over 2% above the bands. The point group is that of the atoms within about 3 Å of the defect, to 0.05 Å. Modes that it makes degenerate are given as one, at their mean, since the cell's shape and its k-points can split them, and can lower the point group too. Wavenumbers are harmonic unless they're called anharmonic, and are for each element's commonest isotope. Whether a mode shows in infrared absorption or Raman scattering isn't calculated. A light atom's force constants and own wavenumbers are with every other atom held, along its three principal axes, and aren't lines of a spectrum. Its quartiles are those of the wavenumbers among which its kinetic energy along that axis is shared once all atoms move. Inside the host's bands these are rough, since they rest mostly on the perfect crystal's force constants, and are no sharp lines. A small v is a vacancy.", "structure_in_r²SCAN": {"shape": "One N lies 0.58 Å from a 4-fold site of O, with 1 O at 1.26 Å and 2 Zn at 2.04 to 2.05 Å. Of the host's other atoms, these have drawn apart: Zn–O from 1.97 to 2.79 Å and O–Zn from 1.97 to 2.79 Å.", "point_group": "Cs", "atoms_Å": {"N#1": "0.000 0.000 0.000", "O#2": "-0.004 -1.026 -0.730", "Zn#3": "-1.872 0.678 0.463", "Zn#4": "1.882 0.662 0.454"}, "largest_force_left_eV/Å": 0.008}, "electrons_in_r²SCAN": {"net_spin_μB": 2, "moments_in_the_atoms'_spheres_μB": {"N#1": 0.87, "O#2": 0.49, "Zn#3": 0.06, "Zn#4": 0.06}, "least_gap_within_one_spin_at_the_k_point_eV": 1.66, "energies_of_other_net_spins_above_it_unrelaxed_eV": {"0 μB, with every electron paired (opposed spins weren't tried, and may lie lower)": 0.99, "4 μB": 2.33}}, "top_of_the_host's_phonon_bands_in_r²SCAN": "584 cm⁻¹, from the force constants of a perfect cell of 140 sites. Those lack the long-range field of the longest longitudinal optical waves, which may lie higher, or in a gap. Without that field a gap among the optical bands can also close, and a mode in it then isn't listed.", "local_modes": [{"r²SCAN_wavenumber_cm⁻¹": 1420, "degeneracy": 1, "lies": "143% above the host's phonon bands", "motion": "It mainly stretches O#2–N#1.", "shares_of_its_kinetic_energy": {"N#1": 0.53, "O#2": 0.47}, "moves_for_a_longest_of_1": {"N#1": "0.00 0.82 0.58", "O#2": "0.00 -0.72 -0.51"}, "changes_of_bonds_with_those_moves": {"N#1–O#2": 1.88, "N#1–Zn#3": -0.4, "N#1–Zn#4": -0.4}, "direction_of_N#1's_move": "55° from the c axis", "isotopes_in_r²SCAN": [{"change": "¹⁵N in place of ¹⁴N at N#1", "wavenumber_cm⁻¹": 1395, "shift_cm⁻¹": -25.1}, {"change": "¹⁸O in place of ¹⁶O at O#2", "wavenumber_cm⁻¹": 1382, "shift_cm⁻¹": -37.6}], "by_method_cm⁻¹": {"r²SCAN": 1420, "HSE06": 1557, "PBEsol": 1391, "RPBE": 1381}, "methods'_range_as_%_of_their_mean": 12.3}, {"r²SCAN_wavenumber_cm⁻¹": 348, "degeneracy": 1, "lies": "in the gap between the host's phonon bands, from 269 to 379 cm⁻¹", "motion": "It's mostly a motion of other atoms, with under a tenth of its kinetic energy on N#1.", "shares_of_its_kinetic_energy": {"O#2": 0.76}, "moves_for_a_longest_of_1": {"N#1": "0.00 -0.03 -0.06", "O#2": "0.00 -0.63 0.78"}, "isotopes_in_r²SCAN": [{"change": "¹⁸O in place of ¹⁶O at O#2", "wavenumber_cm⁻¹": 332, "shift_cm⁻¹": -15.7}], "by_method_cm⁻¹": {"r²SCAN": 348, "HSE06": 344, "PBEsol": 334, "RPBE": 349}, "methods'_range_as_%_of_their_mean": 4.4}], "light_atoms_in_r²SCAN": [{"atom": "N#1", "neighbours_Å": {"O#2": 1.259, "Zn#3": 2.044, "Zn#4": 2.046}, "principal_axes": [{"axis": "0.00 -0.82 -0.58", "force_constant_eV/Å²": 56.5, "own_wavenumber_cm⁻¹": 1048, "quartiles_cm⁻¹": [270, 1420, 1420]}, {"axis": "-1.00 0.00 0.00", "force_constant_eV/Å²": 9.97, "own_wavenumber_cm⁻¹": 440, "quartiles_cm⁻¹": [420, 440, 480]}, {"axis": "0.00 -0.58 0.82", "force_constant_eV/Å²": 1.89, "own_wavenumber_cm⁻¹": 191, "quartiles_cm⁻¹": [180, 190, 190]}]}], "bonds_by_method_Å": {"N#1–O#2": {"r²SCAN": 1.259, "HSE06": 1.239, "PBEsol": 1.263, "RPBE": 1.268}}, "host_crystal": {"primitive_cell_Å": ["3.2354 0.0000 0.0000", "-1.6177 2.8020 0.0000", "0.0000 0.0000 5.2115"], "supercell_matrices": {"72 sites": [[-1, -3, -1], [1, 3, -1], [3, 0, -1]]}}, "run_times": ["r²SCAN relaxation, force constants and local modes, in VASP, in the small cell (73 atoms): 5,771 s on 16 vCPUs (AMD EPYC).", "HSE06 relaxation and displacements, in VASP, in the small cell (73 atoms): 5,597 s on 32 vCPUs (AMD EPYC).", "PBEsol relaxation and displacements, in VASP, in the small cell (73 atoms): 1,041 s on 16 vCPUs (Intel Xeon).", "RPBE relaxation and displacements, in VASP, in the small cell (73 atoms): 1,228 s on 16 vCPUs (AMD EPYC).", "r²SCAN single point at another spin, in VASP, in the small cell, 2 runs (73 atoms): 259 to 264 s each on 16 vCPUs (AMD EPYC)."]}